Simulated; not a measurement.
{"formula": "PdS2O5", "space_group": "Cmcm", "property": "effective masses", "method": {"name": "r²SCAN+rVV10 without spin–orbit coupling or phonons, as the bare bands' conductivity masses, averaged over each edge's carriers at 300 K", "program": "The DFT code and BoltzTraP2 26.3.1"}, "notes": ["A carrier's mass is the harmonic mean over directions.", "The distance to the next band is the least at one k-point, among the states within 0.1 eV of the edge.", "Coordinates of k are in the reciprocal axes of the conventional cell."], "caution": "Some of these results are doubtful; see the notes after them.", "structure": {"cell": {"a": 11.505, "b": 6.302, "c": 6.26}, "sites": [["Pd", "4a", 0, 0, 0], ["S", "8g", 0.1302, 0.3534, 0.25], ["O", "4c", 0, 0.4749, 0.25], ["O", "16h", 0.1263, 0.2174, 0.0525]], "relaxed_in": "r²SCAN+rVV10", "starting_structure": "a guess, made by putting other elements into another crystal's structure, and relaxing or resizing it with learned potentials"}, "values": {"electron_mass_mₑ": 2.0, "electron_masses_by_direction_mₑ": {"along c": 0.99, "along b": 2.0, "along a": 31}, "electron_density_of_states_mass_mₑ": 4.2, "effective_density_of_conduction_states_at_300_K_per_cm3": 2.1e+20, "conduction_bottom_at": "near k = (0, 0.47, 0)", "distance_to_the_next_conduction_band_eV": 0.96, "hole_mass_mₑ": 1.3, "hole_masses_by_direction_mₑ": {"along c": 0.44, "along b": 29, "along a": 30}, "hole_density_of_states_mass_mₑ": 6.2, "effective_density_of_valence_states_at_300_K_per_cm3": 3.9e+20, "valence_top_at": "near k = (0, 0.62, 0)", "distance_to_the_next_valence_band_eV": 0.74}, "ground_state": {"method": "r²SCAN+rVV10", "program": "dft", "energy_above_hull_meV_per_atom": 93, "magnetic_order": "none"}, "notes_on_the_results": {"notes": ["The valence band comes within 0.02 eV of its top at a point near k = (0, 0.47, 0) too.", "HSE06 puts a band edge in another valley, so the masses may differ from these.", "The gap of these bands, 0.88 eV, is well under HSE06's with spin–orbit coupling, 2.49, so their edges may be other states than the real ones, or have other shapes.", "The remaining notes are on the crystal's structure and ground state.", "The crystal's relaxation moved far from the starting structure.", "The crystal's relaxation began in space group C2/c with 16 atoms in the primitive cell, and ended within 0.03 Å of the higher symmetry of space group Cmcm.", "In our tests on compounds of Rh, Ir, Pd, Pt or Au with oxygen or a halogen, so narrow a gap in r²SCAN+rVV10 was typically 45 to 65% narrower than HSE06's, which may itself be too wide."], "on_the_method": {"known_error": "These bands' gap is far from HSE06's, which our tests don't cover, and a light band's mass can then be off by a factor of two or more."}}, "run_times": {"this_property": ["r²SCAN+rVV10 single point with band energies, 6 runs (16 atoms, 5×5×5 k-mesh): from 8 s (bands at 52 k-points) to 14 s (bands at 253 k-points) on 16 vCPUs (AMD EPYC), summing to 66 s.", "r²SCAN+rVV10 single point with band energies (16 atoms, 5×5×5 k-mesh, bands at 1 k-point): 10 s on 4 vCPUs (AMD EPYC).", "BoltzTraP2, band interpolation and Boltzmann transport (16 atoms, 2 bands, 722 irreducible k-points): 21 s on 4 vCPUs (AMD EPYC).", "Together these used 20 vCPU-minutes."]}}